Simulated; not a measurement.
{"property": "nucleation of a metal on a surface: a small cluster, flat against heaped", "metal": "Pt", "atoms": 5, "substrate": "bare TiN(111), ending in Ti", "series": ["Pt clusters on bare TiN(111), ending in Ti, by the number of atoms", "Clusters of 5 atoms on bare TiN(111), ending in Ti, by the metal", "Clusters of 5 Pt atoms, by the substrate"], "slab": "The slab was cut from the bulk crystal, with 7 atomic layers, of which 4 are Ti. The lowest 3 are held at the bulk's places. A held layer of O covers its back. Its cell has 96 atoms. This slab's lowest state is magnetic in r²SCAN+rVV10, and more weakly so in RPBE, which wasn't checked against a measurement.", "method": "Plane-wave PAW DFT, with a dipole correction, a 3×3 k-mesh and 0.15 eV of Gaussian smearing, from which the energies are extrapolated to none. PBEsol (cutoff 510 eV) chose the structures. r²SCAN+rVV10 (570 eV) and RPBE (510 eV) relaxed those again wherever they give a value, with no wider search. All are on r²SCAN+rVV10's lattice. In the DFT code each final energy had a search for lower electronic states with collinear spins, which doesn't try every magnetic order. There is no spin–orbit, zero-point or thermal term, and no vibrations were calculated. The free atom is in each method's lowest state, which needn't be the real atom's.", "search": "The learned potentials PET-MAD-S v1.6.0 and PET-OMat-S v1.0.0 (with D3) and a third one relaxed 490 random, grown and altered starts, and any that split or came within 4.3 Å of its periodic image was dropped. PBEsol at 450 eV on a 2×2 k-mesh shifted off Γ began to relax 19 of their low structures, and went on with 6, of which 3 had the full settings. A potential also chose some of the relaxations' steps, but every structure here ends on DFT's own forces (at most 0.06 eV/Å, or 0.08 in the other relaxed methods).", "definitions": "A cluster is heaped if an atom sits on top of others, or stands over 1.2 Å above one and clearly further from the slab, so an upright one counts. Any other is called flat, and can be tilted, puckered or even three-dimensional. Either may be a saddle. One under which a bond of the slab has parted counts apart, as reacted. Reactions, alloying and defects weren't searched for. But for their difference, the energies are of the lower of flat and heaped, and a positive binding is a gain.", "known_errors": "This method missed our own marks against measurements. In r²SCAN+rVV10, dimers' binding on metals had a median error of 47% (0.09 eV; always guessing the measured median gives 34%), too strong in 6 of 14, with the right sign in 10 of 11 changes over 0.1 eV. Lone atoms' binding, nearly all on metals, had a median error of 26% (0.53 eV; always guessing the measured median gives 15%), too strong in 21 of 26, with the right sign in 48 of 62 changes over 0.1 eV. Whether the flat cluster of six is the lower gave the observed wetting in 50 of 59 pairs, and wrongly said 'wets' in 9 and 'does not wet' in 0, while guessing that metals alone are wetted gets 50. No nitride, silica or passivated face was among these. A search of twice the effort from another seed, on 25 random pairs of this sort, ended over 0.1 eV lower for 8 of 129 structures and as much higher for 1 (by at most 1.2 eV, or 11% of that one's binding against free atoms). It found 6 forms that the first hadn't, and missed 3. With a denser mesh (and a metal one layer thicker) or a wider sheet, the binding per atom of 12 clusters of four against free atoms moved by at most 0.09 eV (2%). Heaped less flat moved by at most 0.11 eV (10% of its mean size), but for one case whose new search missed the lowest heap, by 2.0 eV.", "doubts": ["Some of these results are doubtful; see the notes after them."], "energies_eV": {"heaped less flat, for the whole cluster (positive if flat is lower)": {"PBEsol": 2.89, "r²SCAN+rVV10": 3.07, "RPBE": 2.86}, "binding per atom, against lone adatoms": {"PBEsol": 0.14, "r²SCAN+rVV10": 0.17, "RPBE": 0.1}, "binding of the last atom, against a lone adatom": {"PBEsol": 0.18, "r²SCAN+rVV10": 0.29, "RPBE": 0.15}, "energy per atom over the bulk metal": {"PBEsol": -1.12, "r²SCAN+rVV10": -1.19, "RPBE": -1.44}, "binding per atom, against free atoms": {"PBEsol": 7.53, "r²SCAN+rVV10": 7.3, "RPBE": 6.27}, "binding against two clusters, of 3 and 2 atoms": {"PBEsol": 0.31, "r²SCAN+rVV10": 0.46, "RPBE": 0.29}}, "agreement_on_the_sign": {"heaped less flat, for the whole cluster (positive if flat is lower)": "all 3 methods agree", "binding per atom, against lone adatoms": "all 3 methods agree"}, "structures_in_PBEsol": {"surface_cell_ang": [[10.35, 0.0], [-5.17, 8.96]], "flat": {"shape": "a line", "raised_atoms": 0, "distances_between_neighbours_ang": [2.86, 2.86, 2.86, 2.87], "each_atom's_nearest_in_the_slab_ang": ["Ti 2.44, Ti 2.46, Ti 2.67", "Ti 2.47, Ti 2.53, Ti 2.66", "Ti 2.45, Ti 2.59, Ti 2.59", "Ti 2.47, Ti 2.53, Ti 2.66", "Ti 2.44, Ti 2.46, Ti 2.68"], "heights_over_the_clean_slab's_highest_atom_but_H_ang": [1.87, 1.91, 1.9, 1.91, 1.87], "largest_move_of_a_slab_atom_but_H_ang": 0.07, "bader_charge_e": -4.77, "atoms'_Hirshfeld_moments_muB": [0.0, 0.0, 0.0, 0.0, 0.0], "moment_of_the_cell_muB": 0.0, "work_function_eV": 4.27, "binding_within_the_cluster_lifted_off_and_frozen_eV": 9.05, "binding_of_that_frozen_cluster_to_the_slab_eV": 28.6, "distance_to_its_periodic_image_ang": 5.2, "atoms_from_its_middle_ang": ["Pt -4.95 -2.88 -0.02", "Pt -2.49 -1.42 0.02", "Pt 0.00 0.00 0.01", "Pt 2.47 1.44 0.02", "Pt 4.97 2.85 -0.02"], "nearest_slab_atoms_ang": ["Ti -4.37 -4.36 -1.88", "Ti 5.97 1.61 -1.88", "Ti 0.80 -1.38 -1.86", "Ti 3.38 3.07 -1.89", "Ti -4.34 -1.39 -1.89", "Ti -1.79 -2.86 -1.86", "Ti 3.38 0.13 -1.86", "Ti 0.81 1.58 -1.88", "Ti -1.77 0.10 -1.88", "Ti -6.91 -2.88 -1.84", "Ti 5.95 4.55 -1.84", "N 4.26 1.59 -3.01", "N -3.49 -2.89 -3.01"]}, "heaped": {"shape": "three-dimensional", "raised_atoms": 1, "distances_between_neighbours_ang": [2.61, 2.62, 2.63, 2.78, 2.8, 2.83, 2.84], "each_atom's_nearest_in_the_slab_ang": ["Ti 2.48, Ti 2.52, Ti 2.57", "Ti 2.47, Ti 2.51, Ti 2.64", "Ti 2.43, Ti 2.48, Ti 2.61", "Ti 2.53, Ti 2.58, Ti 2.63", "Ti 4.28"], "heights_over_the_clean_slab's_highest_atom_but_H_ang": [1.9, 1.92, 1.86, 1.96, 3.99], "largest_move_of_a_slab_atom_but_H_ang": 0.08, "bader_charge_e": -3.99, "atoms'_Hirshfeld_moments_muB": [0.0, 0.0, 0.0, 0.0, 0.0], "moment_of_the_cell_muB": 0.0, "work_function_eV": 4.73, "binding_within_the_cluster_lifted_off_and_frozen_eV": 14.2, "binding_of_that_frozen_cluster_to_the_slab_eV": 20.56, "distance_to_its_periodic_image_ang": 5.5, "atoms_from_its_middle_ang": ["Pt -1.78 -0.87 -0.42", "Pt 0.68 -2.22 -0.41", "Pt 0.62 3.40 -0.47", "Pt 0.67 0.56 -0.37", "Pt -0.19 -0.87 1.66"], "nearest_slab_atoms_ang": ["Ti -0.96 3.56 -2.31", "Ti 1.56 -0.89 -2.30", "Ti 1.57 2.07 -2.33", "Ti -0.97 0.56 -2.29", "Ti -0.99 -2.37 -2.29", "Ti -3.55 -0.91 -2.28", "Ti 1.57 5.03 -2.27", "Ti 1.57 -3.85 -2.28", "N -0.13 2.09 -3.46"]}}, "lone_adatom": {"binding_against_the_free_atom_eV": {"PBEsol": 7.39, "r²SCAN+rVV10": 7.12, "RPBE": 6.17}, "in_PBEsol": {"each_atom's_nearest_in_the_slab_ang": ["Ti 2.49, Ti 2.49, Ti 2.49"], "heights_over_the_clean_slab's_highest_atom_but_H_ang": [1.86], "largest_move_of_a_slab_atom_but_H_ang": 0.05, "bader_charge_e": -1.11, "atoms'_Hirshfeld_moments_muB": [0.0], "moment_of_the_cell_muB": 3.6, "work_function_eV": 4.47}}, "free_atom's_unpaired_electrons": {"PBEsol": 2.0, "r²SCAN+rVV10": 2.0, "RPBE": 2.0}, "bulk_metal_cohesive_energy_eV": {"PBEsol": 6.41, "r²SCAN+rVV10": 6.11, "RPBE": 4.83}, "clean_slab_in_PBEsol": {"work_function_eV": 4.6}, "other_runs": "Those of the lone adatom, the clean slab and the other references are in this pair's record of two atoms, and each smaller cluster's in its own.", "notes_on_the_results": {"doubts": ["Under the lone adatom, the slab's own moment changed by -4 μB in PBEsol.", "Under the flat cluster of 4, the slab's own moment changed by -7 μB in PBEsol.", "Under the heaped cluster of 4, the slab's own moment changed by -7 μB in PBEsol.", "Under the flat cluster, the slab's own moment changed by -7 μB in PBEsol.", "Under the heaped cluster, the slab's own moment changed by -7 μB in PBEsol.", "With 4 and 5 Pt a learned potential gave a lower structure that came too near its periodic image, such as an endless chain, so a larger cell may hold a lower and longer shape.", "The program questioned the state or energy of the free atom in PBEsol (fractionally_occupied_shell).", "The clean slab is magnetic in PBEsol, r²SCAN+rVV10 and RPBE, which may be an artefact, and the energies there include whatever of that magnetism the metal quenches."]}, "run_times": ["relaxations with a learned potential, and not DFT, 4 runs (101 atoms): 2 to 27 s each on one shared H100.", "search for a cluster's structures on the learned potential PET-MAD-S v1.6.0 (101 atoms): 418 s on 8 vCPUs (AMD EPYC).", "search for a cluster's structures on the learned potential PET-OMat-S v1.0.0 (101 atoms): 308 s on 8 vCPUs (AMD EPYC).", "PBEsol points of a first look at a cluster, in the DFT code, 7 runs (101 atoms): 75 to 105 s each on 16 vCPUs (AMD EPYC).", "PBEsol points of a first look at a cluster (first steps chosen on PET-MAD-S v1.6.0, corrected to them), in the DFT code, 5 runs (101 atoms): 86 to 196 s each on 16 vCPUs (AMD EPYC, Intel Xeon).", "PBEsol points of a first look at a cluster (first steps chosen on PET-OMat-S v1.0.0, corrected to them), in the DFT code, 7 runs (101 atoms): 85 to 173 s each on 16 vCPUs (AMD EPYC, Intel Xeon).", "PBEsol points that relax a cluster, in the DFT code (101 atoms): 47 s on 16 vCPUs (AMD EPYC).", "PBEsol points that relax a cluster (first steps chosen on PET-OMat-S v1.0.0, corrected to them), in the DFT code, 2 runs (101 atoms): 109 to 1,220 s each on 16 vCPUs (AMD EPYC, Intel Xeon).", "PBEsol points that relax a cluster, with the search for lower states (first steps chosen on PET-OMat-S v1.0.0, corrected to them), in the DFT code, 3 runs (101 atoms): 205 to 467 s each on 32 vCPUs (AMD EPYC).", "r²SCAN+rVV10 points that relax a cluster, with the search for lower states (first steps chosen on PET-OMat-S v1.0.0, corrected to them), in the DFT code, 2 runs (101 atoms): 1,001 to 1,046 s each on 32 vCPUs (AMD EPYC).", "RPBE points that relax a cluster, with the search for lower states (first steps chosen on PET-OMat-S v1.0.0, corrected to them), in the DFT code, 2 runs (101 atoms): 824 to 875 s each on 32 vCPUs (AMD EPYC).", "PBEsol single points of a cluster lifted off its slab, with the search for lower states, in the DFT code, 2 runs (5 atoms): 60 to 126 s each on 8 vCPUs (AMD EPYC)."]}